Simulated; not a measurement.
{"formula": "La3RuGa", "space_group": "Pnma", "property": "orbital make-up of the electronic states", "method": {"name": "r²SCAN, with Löwdin's projections of the states", "program": "our DFT code", "known_error": "In our tests on 61 crystals, our DFT code and VASP agreed within 0.05 eV on a centre and 1 point on a share nine times in ten, but another choice of orbitals often changes a share by 10 to 60% of itself, and typically moves a centre by 0.1 eV, or by 0.3 for an early metal's d and 0.7 for a metal's p."}, "notes": ["Our DFT code projects the states on free atoms' orbitals, made orthogonal by Löwdin's method, and our own script averages over energy, so counts and shares are approximate.", "A shell's centre is the mean energy of the middle 80% of its filled states, over all its element's atoms, and its marks are the means around their 10% and 90% points. Its count includes its share of the bonds, so a formally empty shell has one too.", "Energies are from the Fermi level, and states are counted down to −12 eV, or −17 for La 5d, Ga 4s and Ga 4p. A shell may have gaps between its marks, so its centre is a mean and needn't be a level. Weight in a distant band can pull a mark far out, and the centre too.", "Densities of states are of both spins, and are converged to about 5%, except beside narrow peaks and in dips. Those at the Fermi level are averaged over about 0.1 eV, so beside a steep edge they take in its tail.", "The rest of the states lies in shells that aren't named, such as most elements' outer s, or in no orbital, as between the atoms. Most metals' empty p shells aren't projected on, so their neighbours' counts and shares take in part of that weight.", "The d shell of La is wide enough to take in part of the neighbours' states, so its weight in the filled states and at the Fermi level can be too high.", "The f shell of La is empty in the free atom, so its count is mixed in from other states, and its weight in the filled states and at the Fermi level depends much on the projection."], "values": {"filled_shells": {"La 5d": {"electrons_per_atom": 2.2, "centre_eV": -1.67, "lower_mark_eV": -3.9, "upper_mark_eV": -0.3}, "La 4f": {"electrons_per_atom": 0.2, "centre_eV": -1.53, "lower_mark_eV": -2.8, "upper_mark_eV": -0.3}, "Ru 4d": {"electrons_per_atom": 7.3, "centre_eV": -2.19, "lower_mark_eV": -2.8, "upper_mark_eV": -1.3}, "Ga 4s": {"electrons_per_atom": 1.2, "centre_eV": -5.96, "lower_mark_eV": -6.2, "upper_mark_eV": -4.3}, "Ga 4p": {"electrons_per_atom": 2.2, "centre_eV": -1.35, "lower_mark_eV": -2.7, "upper_mark_eV": -0.4}}, "states_at_the_fermi_level_per_eV_per_atom": 0.62, "mean_states_per_eV_per_atom_in_ranges_from_the_fermi_level": {"−1.5 to 0 eV": 0.79, "−0.3 to 0 eV": 0.69, "0 to 0.3 eV": 0.57, "0 to 1.5 eV": 0.87}, "shares_at_the_fermi_level_percent": {"La 5d": 59, "Ga 4p": 10, "Ru 4d": 10, "La 4f": 6, "Ga 4s": 1, "the rest": 14}, "states_at_the_fermi_level_per_eV_per_atom_of_its_element": {"La 5d": 0.6, "La 4f": 0.067, "Ru 4d": 0.31, "Ga 4s": 0.019, "Ga 4p": 0.32}}, "structure": {"cell": {"a": 8.732, "b": 5.024, "c": 12.912}, "sites": [["La", "4c", 0.0128, 0.25, 0.1189], ["La", "4c", 0.1714, 0.25, 0.7162], ["La", "4c", 0.3711, 0.25, 0.9962], ["Ru", "4c", 0.2872, 0.25, 0.5415], ["Ga", "4c", 0.1504, 0.25, 0.3444]], "relaxed_in": "r²SCAN", "starting_structure": "a guess, made by putting other elements into another crystal's structure, and relaxing or resizing it with learned potentials"}, "ground_state": {"method": "r²SCAN", "program": "our DFT code", "energy_above_hull_meV_per_atom": 0, "magnetic_order": "none"}, "notes_on_the_results": {"notes": ["Within 1.5 eV of the Fermi level the density of states, per eV and atom and averaged over about 0.1 eV, is highest (1.41) at the upper end of that range. Within 1.5 eV of the Fermi level it is lowest (0.54) at +0.15 eV."]}, "run_times": {"this_property": ["Our DFT code, r²SCAN single point with density of states (20 atoms, 84 k-points, 520-point k-mesh for the density of states): 2.0 min on 16 vCPUs (Intel Xeon)."]}}